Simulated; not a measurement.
{"series": "Selective deposition: RuO₄ [ruthenium tetroxide] on a layer of iPrOH [isopropanol] on each surface", "what_changes": "the surface", "about": "These values are gathered from the members' own records, and the series may have further members that aren't given here. A pair of members is compared in the methods that have both. The methods disagree on it if two put it in opposite orders, each by more than any stated margin, and it's otherwise too close to tell if one is within that margin. Signs are counted likewise. A percentage is null where the mean size is within the margin. Agreement between methods doesn't show that they're right.", "quantities": [{"quantity": "the whole precursor's adsorption energy on the full layer, in eV", "methods_and_checks": ["Plane-wave PAW DFT on slabs in the DFT code. Learned potentials proposed the structures, r²SCAN+rVV10 converged them, and any other method is a single point on those. Energies have no zero-point terms. Each member has the fastest of its searched reactions, by transition-state theory at 250 °C and 10 Pa, so the sort can change along the series. A product can fall back until its by-product leaves, or until a further step uses it up, which is assumed to take a second. An H atom that splits off an arriving molecule on a metal is assumed not to return. The layer is one packing in a small periodic cell, on an ideal slab, and a missing molecule repeats in every cell. A real layer has a range of gaps, and boundaries and dirt, and can spread aside to make room. A co-reactant can also change it, as by hydrolysing a silane's remaining ligands. So these numbers don't say whether a real film grows. No barrier in a layer has been checked against a measurement. Forty cases on layers were searched again, from another seed and with twice the effort. In r²SCAN+rVV10, 76 bound states moved by 0.06 eV on average (5% of the binding), and three were lower by 0.2 to 0.9 eV. 126 reactions' tops moved by 0.15 eV (13% of their mean distance from the gas's level): 12 were lower by 0.2 to 1.3 eV, and 14 higher by 0.2 to 1.0. So the fastest rate at 250 °C moved over a hundredfold on 17 of 75 faces. Both searches share their potentials and their rules for sites, and can miss the same path. These are calculated steps on ideal slabs, and no forecast of whether or where a film grows, even where the methods agree. A rule that we built on such steps called 22 of 50 published cases of selective deposition rightly (44%), where always saying “no selectivity” gets 25."], "members": [{"member": "bare Cu(111)", "r²SCAN+rVV10": -3.6, "rev-vdW-DF2": -2.59, "optB88-vdW": -2.79}, {"member": "bare Ru(0001)", "r²SCAN+rVV10": -4.68, "rev-vdW-DF2": -4.04, "optB88-vdW": -4.17}]}, {"quantity": "the energy of the fastest reaction's top on the full layer, from the reactants, in eV", "methods_and_checks": ["Plane-wave PAW DFT on slabs in the DFT code. Learned potentials proposed the structures, r²SCAN+rVV10 converged them, and any other method is a single point on those. Energies have no zero-point terms. Each member has the fastest of its searched reactions, by transition-state theory at 250 °C and 10 Pa, so the sort can change along the series. A product can fall back until its by-product leaves, or until a further step uses it up, which is assumed to take a second. An H atom that splits off an arriving molecule on a metal is assumed not to return. The layer is one packing in a small periodic cell, on an ideal slab, and a missing molecule repeats in every cell. A real layer has a range of gaps, and boundaries and dirt, and can spread aside to make room. A co-reactant can also change it, as by hydrolysing a silane's remaining ligands. So these numbers don't say whether a real film grows. No barrier in a layer has been checked against a measurement. Forty cases on layers were searched again, from another seed and with twice the effort. In r²SCAN+rVV10, 76 bound states moved by 0.06 eV on average (5% of the binding), and three were lower by 0.2 to 0.9 eV. 126 reactions' tops moved by 0.15 eV (13% of their mean distance from the gas's level): 12 were lower by 0.2 to 1.3 eV, and 14 higher by 0.2 to 1.0. So the fastest rate at 250 °C moved over a hundredfold on 17 of 75 faces. Both searches share their potentials and their rules for sites, and can miss the same path. These are calculated steps on ideal slabs, and no forecast of whether or where a film grows, even where the methods agree. A rule that we built on such steps called 22 of 50 published cases of selective deposition rightly (44%), where always saying “no selectivity” gets 25."], "members": [{"member": "bare Cu(111)", "note": "RuO₄ → RuO₃* + O*. Somewhere on its path inhibitors have moved across the face, with no barrier calculated for that.", "r²SCAN+rVV10": -2.81, "rev-vdW-DF2": -1.7, "optB88-vdW": -1.91}, {"member": "bare Ru(0001)", "note": "RuO₄ → RuO₃* + O*. It's taken to have no barrier, which DFT didn't test. Somewhere on its path inhibitors have moved across the face, with no barrier calculated for that."}]}, {"quantity": "the whole precursor's adsorption energy on the layer with one molecule missing, in eV", "methods_and_checks": ["Plane-wave PAW DFT on slabs in the DFT code. Learned potentials proposed the structures, r²SCAN+rVV10 converged them, and any other method is a single point on those. Energies have no zero-point terms. Each member has the fastest of its searched reactions, by transition-state theory at 250 °C and 10 Pa, so the sort can change along the series. A product can fall back until its by-product leaves, or until a further step uses it up, which is assumed to take a second. An H atom that splits off an arriving molecule on a metal is assumed not to return. The layer is one packing in a small periodic cell, on an ideal slab, and a missing molecule repeats in every cell. A real layer has a range of gaps, and boundaries and dirt, and can spread aside to make room. A co-reactant can also change it, as by hydrolysing a silane's remaining ligands. So these numbers don't say whether a real film grows. No barrier in a layer has been checked against a measurement. Forty cases on layers were searched again, from another seed and with twice the effort. In r²SCAN+rVV10, 76 bound states moved by 0.06 eV on average (5% of the binding), and three were lower by 0.2 to 0.9 eV. 126 reactions' tops moved by 0.15 eV (13% of their mean distance from the gas's level): 12 were lower by 0.2 to 1.3 eV, and 14 higher by 0.2 to 1.0. So the fastest rate at 250 °C moved over a hundredfold on 17 of 75 faces. Both searches share their potentials and their rules for sites, and can miss the same path. These are calculated steps on ideal slabs, and no forecast of whether or where a film grows, even where the methods agree. A rule that we built on such steps called 22 of 50 published cases of selective deposition rightly (44%), where always saying “no selectivity” gets 25."], "members": [{"member": "bare Cu(111)", "r²SCAN+rVV10": -3.75, "rev-vdW-DF2": -2.69, "optB88-vdW": -2.86}, {"member": "bare Ru(0001)", "r²SCAN+rVV10": -4.66, "rev-vdW-DF2": -4.09, "optB88-vdW": -4.25}]}]}